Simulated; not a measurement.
{"formula": "Y3AsO7", "space_group": "Cmcm", "property": "band gap", "method": {"name": "HSE06, without phonons or spin–orbit coupling, but for the values that name the coupling", "program": "dft"}, "notes": ["Coordinates of k are in the reciprocal axes of the conventional cell."], "values": {"band_gap_eV": 4.6, "gap_type": "indirect", "valence_top_at": "zone-boundary point k = (0, 1, 0)", "conduction_bottom_at": "Γ", "least_direct_gap_eV": 4.84, "least_direct_gap_at": "Γ", "band_gap_with_spin_orbit_eV": 4.61}, "structure": {"cell": {"a": 7.271, "b": 10.278, "c": 7.287}, "sites": [["Y", "4a", 0, 0, 0], ["Y", "8g", 0.2334, 0.2683, 0.25], ["As", "4b", 0, 0.5, 0], ["O", "4c", 0, 0.1363, 0.25], ["O", "4c", 0, 0.4428, 0.25], ["O", "4c", 0, 0.8704, 0.25], ["O", "16h", 0.183, 0.3795, 0.5289]], "relaxed_in": "r²SCAN", "starting_structure": "a guess, made by putting other elements into another crystal's structure, and relaxing or resizing it with learned potentials"}, "ground_state": {"method": "r²SCAN", "program": "dft", "energy_above_hull_meV_per_atom": 33, "band_gap_eV": 3.5, "magnetic_order": "none"}, "notes_on_the_results": {"notes": ["The gap with spin–orbit coupling is HSE06's, plus the 0.01 eV that the coupling adds to the gap in r²SCAN on this structure."], "on_the_method": {"known_error": "In our tests on crystals other than halides to which it gave 4 to 6 eV, HSE06 missed 14 measured band gaps by 0.4 eV on average, nearly always too narrow, and 28 edges of absorption by as much, either way."}}, "run_times": {"this_property": ["HSE06 single point with band energies (22 atoms, 3×3×3 k-mesh, bands at 5 k-points): 29 s on 16 vCPUs (AMD EPYC).", "r²SCAN+SOC single point with band energies (22 atoms, 48 k-points, with a search for the band edges over many further k-points): 18 s on 16 vCPUs (AMD EPYC).", "Together these used 13 vCPU-minutes.", "Of these, the runs added for a study of the band edges with spin–orbit coupling (methods run: r²SCAN+SOC) used 4.8 vCPU-minutes.", "A calculation may also rest on runs that weren't added for it."]}}